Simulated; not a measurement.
{"title": "Diffusion of H through Fe, as an interstitial", "series": ["H in elemental metals, between the sites", "Light impurities in Fe, between the sites"], "method": "Plane-wave PAW DFT in VASP 6.6.1, in a neutral periodic cell of the ideal crystal, of fixed size, with no spin–orbit coupling. The crystal is treated as wholly ferromagnetic, even above its Curie point, and RPBE leads since r²SCAN overstates such metals' magnetism. No other magnetic order was tried. The learned potentials PET-OMat-S 1.0 and PET-MAD-S 1.6 proposed structures and shaped the optimiser's steps, and give none of the values. PET-MAD-S 1.6 found no usable interstitial path here. RPBE relaxed them with quicker settings: a coarse 2×2×2 k-mesh, a smearing of 0.2 eV, a cutoff of 400 eV, and softer PAW datasets, some with fewer semicore shells. Those also gave the guest's force constants, by central differences with the host held still. Its final energies are single points at 500 eV, with the recommended or harder datasets, on a 5×5×5 mesh in the coarse mesh's density (Harris's energy), extrapolated from a smearing of 0.1 eV to none. For those each structure was given any symmetry that it had within 0.1 Å, and stretched to those datasets' lattice, which was relaxed at 800 eV. r²SCAN and PBEsol gave single points at those structures on the coarse mesh, stretched to each one's own lattice, and take RPBE's correction for the mesh and its force constants. Each relaxed its own gases and elements.", "search": "Between them the potentials found 8 forms and tried 34 paths. RPBE's runs on those that could matter numbered 3 for single points, 1 for relaxations and 2 for searches for saddles. Each new saddle that converged was followed down to its ends. Twenty random cases were searched again, harder and from another seed but with the same potentials. They gave no path that was over 0.02 eV (1%) lower. The guest may push out a host atom that stays near, but the crystal has no other defect. In a real film, grain boundaries are often much faster than the lattice.", "definitions": "A migration barrier is the highest saddle of the lowest path found on which the guest can travel without end in those directions, over its lowest form. Directions are on the conventional cell's three axes. The diffusivity is a lone interstitial's, from harmonic transition-state theory for each hop found, summed over the crystal's network of them. It counts only the guest's own vibrations, and leaves out the host's, tunnelling, recrossing, expansion, melting and changes of phase. The theory fails where a barrier is under a few kT, and an error of 0.1 eV is 0.75 decades at 400 °C. The activation energy and D₀ are those of the tangent to ln D against 1/kT. The permeability is the interstitials' steady flux times a film's thickness, with 1 bar of each named gas on one side and no guest on the other. It assumes a dilute solution, surfaces in equilibrium with the gases, and that no compound of the guest forms, so under a reactive gas it's only a coefficient, to be scaled down to the guest's real activity. A relaxation volume is the defect's swelling of the crystal at a fixed shape: the rise in the cell's pressure times its volume, over the bulk modulus for an even scaling of the perfect crystal. A free crystal's can differ much where the crystal is anisotropic or its atoms shift under pressure, and a small one even in sign. The strain energy is roughly what the even swelling would release, and hasn't been taken off.", "known_errors": "The main method was set against measurements of hydrogen in metals: 7 activation energies were off by 22% on average (0.05 eV, at worst 0.19, and 5 too high), and their changes between hosts by 44%, with the right sign in 11 of the 12 large ones; 6 diffusivities were off by 0.3 decades on average (at worst 0.6, and 4 too high). That missed our marks for the activation energies. Any other quantity here is unchecked. In tests, a still finer mesh moved barriers by up to 0.04 eV (3%) in eight cases, harder datasets at 600 eV by up to 0.01 eV (1%) in six, and a self-consistent density by as much in five. The fine mesh's own correction can be 0.2 eV (about 10%), so the path that the coarse one chose may not be quite the lowest. The cell's size wasn't tested. Relaxation volumes come from the coarse mesh, and were up to 12% off for five interstitials, and probably about 20% for copper's vacancy, though one doubtful test gave 50%. A hop that seemed to lie well under the highest had only one single point, which can miss its top.", "doubts": ["Some of these results are doubtful; see the notes after them."], "host": {"name": "Fe", "structure": "body-centred cubic", "space_group": "Im-3m (229)", "RPBE lattice constants, Å": [2.862, 2.862, 2.862], "RPBE bulk modulus, under a uniform stretch with no relaxation, GPa": 164, "supercell": "108 sites, about 12 Å or more from their images", "moment, μB per atom": {"RPBE": 2.27, "r²SCAN": 2.71, "PBEsol": 2.08}}, "traps": "In RPBE, a vacancy binds this guest by 0.50 eV. Such traps lower the effective diffusivity, but not the steady permeation by interstitials.", "values": {"migration barrier in all three dimensions, eV": {"static": {"RPBE": 0.09, "r²SCAN": 0.09, "PBEsol": 0.09}, "with zero-point energies": {"RPBE": 0.04, "r²SCAN": 0.05, "PBEsol": 0.04}}, "agreement": "RPBE, r²SCAN and PBEsol put the lowest static barrier from 0.09 to 0.09 eV, a spread of 0% of RPBE's value.", "diffusivity": {"log₁₀ D, with D in m²/s": {"100 °C": {"RPBE": -7.9, "r²SCAN": -7.9, "PBEsol": -7.8}, "400 °C": {"RPBE": -7.4, "r²SCAN": -7.4, "PBEsol": -7.4}, "800 °C": {"RPBE": -7.2, "r²SCAN": -7.2, "PBEsol": -7.2}}, "activation energy at 400 °C, eV": {"RPBE": 0.08, "r²SCAN": 0.09, "PBEsol": 0.08}, "log₁₀ D₀ at 400 °C, with D₀ in m²/s": {"RPBE": -6.8, "r²SCAN": -6.8, "PBEsol": -6.8}}, "RPBE's diffusivity of deuterium over that of H": {"100 °C": 0.63, "400 °C": 0.69, "800 °C": 0.71}, "log₁₀ of the permeability, in atoms m⁻¹ s⁻¹": {"under H₂": {"100 °C": {"RPBE": 13.9, "r²SCAN": 17.0, "PBEsol": 15.7}, "400 °C": {"RPBE": 16.3, "r²SCAN": 18.0, "PBEsol": 17.3}, "800 °C": {"RPBE": 17.4, "r²SCAN": 18.5, "PBEsol": 18.1}}}}, "the lowest form, in RPBE": {"form": "The guest lies 1.6 Å from the nearest site, which is one of Fe.", "guest's nearest atoms' distances, Å": {"Fe": [1.67, 1.67, 1.67, 1.67]}, "guest's Bader charge, e": -0.38, "guest's Bader volume, Å³": 3.1, "guest's moment, μB": -0.02, "change in the cell's moment, μB": 0.3, "quanta of the guest's vibrations, meV": [115, 172, 172], "relaxation volume, Å³": 4.1, "strain energy of the fixed cell, eV": 0.01, "atoms around the guest (x y z from it, Å)": "Fe 0.00 -1.50 -0.75; Fe -1.50 0.00 0.75; Fe 0.00 1.50 -0.75; Fe 1.50 0.00 0.75; Fe 0.00 1.44 2.16; Fe 0.00 -1.44 2.16; Fe 1.44 0.00 -2.16; Fe -1.44 0.00 -2.16; Fe -2.87 1.44 -0.72; Fe 1.44 -2.87 0.72; Fe -2.87 -1.44 -0.72; Fe -1.44 -2.87 0.72; Fe 2.87 1.44 -0.72; Fe 1.44 2.87 0.72; Fe 2.87 -1.44 -0.72; Fe -1.44 2.87 0.72"}, "the highest saddle for travel in all three dimensions, in RPBE": {"on a hop in which": "the guest moves 1.01 Å", "form": "The guest lies 1.48 Å from the nearest site, which is one of Fe.", "guest's nearest atoms' distances, Å": {"Fe": [1.62, 1.62, 1.69, 2.05, 2.05]}, "guest's Bader charge, e": -0.37, "guest's Bader volume, Å³": 3.2, "guest's moment, μB": -0.02, "change in the cell's moment, μB": 0.3, "quanta of the guest's vibrations across the path, meV": [137, 233], "relaxation volume, Å³": 4.2, "strain energy of the fixed cell, eV": 0.01, "atoms around the guest (x y z from it, Å)": "Fe -1.56 0.30 0.30; Fe 1.56 0.30 0.30; Fe 0.00 -1.19 -1.19; Fe 0.00 -1.15 1.70; Fe 0.00 1.70 -1.15; Fe 0.00 1.71 1.71; Fe 1.44 -2.59 0.27; Fe -1.44 -2.59 0.27; Fe 1.44 0.27 -2.59; Fe -1.44 0.27 -2.59; Fe -2.88 -1.16 -1.16; Fe 2.88 -1.16 -1.16; Fe 1.44 0.28 3.14; Fe -1.44 0.28 3.14; Fe 1.44 3.14 0.28; Fe -1.44 3.14 0.28"}, "path": {"about": "These hops can be repeated without end, with any steps between forms that differ by under 0.35 Å, which are taken to have no barrier and aren't listed. Energies here are RPBE's with the quicker settings, which can be 0.1 eV or more off, over form A, which is the lowest. A form with no energy wasn't fully relaxed in DFT, and its shape may be a learned potential's.", "forms": {"A": {"energy, eV": 0.0, "form": "The guest lies 1.6 Å from the nearest site, which is one of Fe.", "guest's nearest atoms' distances, Å": {"Fe": [1.67, 1.67, 1.67, 1.67]}}}, "hops": [{"from": "A", "to": "A", "in which": "the guest moves 1.01 Å", "top, eV": 0.09}]}, "notes_on_the_results": {"doubts": ["With zero-point energies the barrier is under 2 kT at 400 °C, so the diffusivities are only rough."]}, "run_times": ["a perfect crystal, relaxed in r²SCAN in VASP, 2 runs (1 atoms): 82 to 92 s each on 32 vCPUs (AMD EPYC, Intel Xeon).", "a perfect crystal, relaxed in PBEsol in VASP, 2 runs (1 atoms): 87 to 93 s each on 32 vCPUs (AMD EPYC).", "a perfect crystal, relaxed in RPBE in VASP, 3 runs (1 atoms): 46 to 100 s each on 32 vCPUs (AMD EPYC, Intel Xeon).", "a reference gas, relaxed in r²SCAN in VASP, with its vibrations (2 atoms): 197 s on 16 vCPUs (AMD EPYC).", "a reference gas, relaxed in PBEsol in VASP, with its vibrations (2 atoms): 195 s on 16 vCPUs (AMD EPYC).", "a reference gas, relaxed in RPBE in VASP, with its vibrations (2 atoms): 90 s on 16 vCPUs (AMD EPYC).", "single points in RPBE in VASP, with Bader charges by critic2, and RPBE's levels on the fine mesh, 3 runs (108 to 109 atoms): 3,296 to 5,937 s each on 32 vCPUs (AMD EPYC, Intel Xeon).", "a r²SCAN single point in VASP, on the coarse mesh, 3 runs (108 to 109 atoms): 3,538 to 4,501 s each on 16 vCPUs (AMD EPYC, Intel Xeon).", "a PBEsol single point in VASP, on the coarse mesh, 3 runs (108 to 109 atoms): 2,668 to 3,022 s each on 16 vCPUs (AMD EPYC).", "a search for forms and paths with the learned potential PET-OMat-S 1.0, which only proposes structures (109 atoms): 915 s on 8 vCPUs (Intel Xeon).", "a search for forms and paths with the learned potential PET-MAD-S 1.6, which only proposes structures (109 atoms): 151 s on 8 vCPUs (Intel Xeon).", "the choice of the next runs, with any further paths from the learned potential PET-OMat-S 1.0, 4 runs: 1 to 2 s each on 4 vCPUs (AMD EPYC).", "a RPBE single point in VASP, to screen a proposed structure, 3 runs (109 atoms): 1,765 to 1,921 s each on 16 vCPUs (AMD EPYC).", "a RPBE relaxation in VASP, with the guest's force constants (109 atoms): 3,751 s on 32 vCPUs (Intel Xeon).", "a RPBE search for a saddle in VASP, with the guest's force constants and a descent to its ends, 2 runs (109 atoms): 3,598 to 9,155 s each on 32 vCPUs (AMD EPYC)."]}